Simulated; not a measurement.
{"material": "P6/mmm SrAg₅(10-10) on P2₁2₁2 As₂SO₆(001)", "family": "metals on semiconductors and insulators", "design": {"substrate": "As2SO6", "film": "SrAg5", "fit": 1}, "method": "One abrupt interface between two stoichiometric slabs in vacuum, at 0 K, with the film strained to the substrate. Indices are on the axes of each space group's standard setting. Each crystal was relaxed beforehand in r²SCAN+rVV10 in VASP. The learned potential PET-MAD ranked its faces and endings, and with D3 chose the arrangement, and but for magnetic metals and some other magnets set the film's thinning and inner displacements and each slab's far face, which DFT holds as they are. r²SCAN+rVV10 in our DFT code (PAW, 480 eV, dipole correction) relaxed up to 6 Å on each side of the interface, and the same atoms of each slab alone, for up to three pairs of endings. The values are those of the pair with the highest work of separation less the cost of its two cuts, which is the potential's less what the bare slabs gain in DFT. Band edges are those of the unstrained bulk crystals in HSE06, plus any spin–orbit shift from r²SCAN in VASP, lined up by the atoms' potentials in each slab's middle, and followed to the interface along any field there.", "check_against_measurements": {"summary": "The barriers were compared with published measurements on 249 pairs, whatever face was measured and with a pair's two barriers related by its measured gap, and were 0.45 eV off for electrons and 0.53 for holes (root mean square), with the largest misses on wide gaps. Their differences between two substrates under one metal beat predicting none, though for electrons only narrowly without the gaps of over 5 eV, but those between two metals on one substrate didn't: they were 0.44 eV off against 0.38, though 70% of those measured at 0.2 eV or more had the right sign. The works were compared with those of 62 pairs, mostly from liquid drops on ceramics or glass and then raised by 28% (the median by which the solid metals' calculated surface energies exceed their liquids' measured surface tensions), and were 0.76 J/m² too high on average, most of all on nitrides, SiC and diamond, and their differences were worse than predicting none (1.04 against 0.54 J/m²). The dipole is unchecked. Where two metals' barriers were calculated to differ by 0.65 eV or more, the measured difference was typically a third of that, so a ranking of metals is the calculation's, and may not hold in real contacts. The 25 electron barriers that were calculated at 0.6 eV or less, with 1.5 eV or more for holes, were 0.5 eV too low on average. About a fifth of the library was added after this comparison: most of its magnets, ordered alloys and semimetals, every crystal of over 24 atoms, and those with Pr, Nd or a noble gas. Eleven electron barriers with those metals, seven of them Cr's, were then 0.77 eV off, or 0.43 without Cr on BN, which was 2.2 eV too low. Three more were stopped unfinished.", "properties": {"electron barrier": {"bar": "missed, with an error in a change of substrate of 0.63 eV, against a bar of 0.40 and 1.31 for predicting no change", "least_change_taken_as_resolved": "0.65 eV"}, "hole barrier": {"bar": "missed, with an error in a change of substrate of 0.80 eV, against a bar of 0.40 and 1.71 for predicting no change", "least_change_taken_as_resolved": "0.8 eV"}}, "failed": {"a barrier's change between two metals on one substrate": "an error of 0.44 eV, against a bar of 0.40 and 0.38 for predicting no change", "work of separation": "an error in a change of 1.04 J/m², against a bar of 0.45 and 0.54 for predicting no change"}}, "known_limit": "Against measurements of liquid metals on crystals with a gap, this method's works of separation did worse than predicting no change. They are those of ideal, clean faces, and can be many times the measured ones, above all on diamond, SiC and nitrides.", "warnings": ["Nothing tests how far the two crystals would react in time, or whether this interface could be grown. Other faces, endings or oxygen contents can give very different values."], "caution": "Some of these results are doubtful; see the notes after them.", "substrate": {"formula": "As2SO6", "space_group": "P2_12_12", "lattice_lengths_A": [4.614, 11.477, 4.665], "face": "(001)", "cells_in_the_ending": 1, "outer_planes_before_relaxing": "O₂, As₂S at 0.8 Å, O₂ at 1.1 Å, O₄ at 1.7 Å", "on_the_relaxed_bare_face": "each element's outermost atom lies at a depth of 0.0 Å for O, 0.8 Å for S and 0.8 Å for As", "hse06_gap_eV": 5.72, "r2scan_rvv10_gap_without_spin_orbit_coupling_eV": 4.84, "spin_orbit_coupling_included": true, "bare_ionisation_energy_eV": 7.85, "bare_electron_affinity_eV": 2.13}, "film": {"formula": "SrAg5", "space_group": "P6/mmm", "lattice_lengths_A": [5.697, 5.697, 4.548], "face": "(10-10)", "cells_in_the_ending": 1, "outer_planes_before_relaxing": "SrAg, Ag at 1.6 Å, Ag₂ at 2.5 Å", "on_the_relaxed_bare_face": "each element's outermost atom lies at a depth of 0.0 Å for Ag and 0.0 Å for Sr", "note": "The lattice lengths are the unstrained crystal's, and the bare levels the strained film's.", "bare_work_function_eV": 3.08}, "fit": "2 cells of SrAg₅(10-10) on 1 of As₂SO₆(001), with [0001] along [100], in 53.0 Å² and 108 atoms; the film is strained by +1.5% and +0.7% in the plane and −0.9% along its normal", "values": {"electron_barrier_eV": 1.97, "hole_barrier_eV": 3.75, "work_of_separation_J_per_m2": 1.11, "shortest_distance_across_A": 2.5, "interface_dipole_eV": -1.02}, "standard_errors": {}, "definitions": {"electron_barrier_eV": "The substrate's conduction edge less the Fermi level.", "hole_barrier_eV": "The Fermi level less the substrate's valence edge.", "work_of_separation_J_per_m2": "The energy to part the interface into two relaxed slabs, with the film still strained.", "shortest_distance_across_A": "The shortest distance between an atom of the substrate and one of the film.", "interface_dipole_eV": "How far joining raises the film's levels against the substrate's, from where a common vacuum level puts them."}, "search": ["the learned potential PET-MAD, with D3's dispersion, relaxed 32 placings of 2 pairs of endings, and has a work of separation of 1.32 J/m² for this one", "As₂SO₆ ends, before relaxing and in one cell of its face, in O₂, As₂S at 0.8 Å, O₂ at 1.1 Å, O₄ at 1.7 Å", "SrAg₅ ends, before relaxing and in one cell of its face, in SrAg, Ag at 1.6 Å, Ag₂ at 2.5 Å"], "other_endings": ["in the same DFT with SrAg₅ ending in Ag, Ag₂ at 0.8 Å, Ag at 1.6 Å, which ranks 0.75 J/m² behind: electron barrier 1.68 eV, hole barrier 4.04 eV, dipole +0.34 eV and work of separation 0.35 J/m², with a bare work function of 4.16 eV for SrAg₅ and Ag–O nearest across (its joined cell's furthest atom, of Ag, moved 0.22 Å)"], "bonding": "shortest distance across 2.50 Å (Ag–As, the film's atom first); contacts within 1.17 times their covalent radii and 0.7 Å of both atoms' shortest: Ag–As 3.8 per nm² at 2.50–2.74 Å, Sr–O 13.2 per nm² at 2.57–3.05 Å, Sr–As 3.8 per nm² at 3.03–3.18 Å, Sr–S 3.8 per nm² at 3.11–3.20 Å", "structure": {"cell_A": [[4.614, 0.0, 0.0], [0.0, 11.477, 0.0], [0.0, 0.0, 46.08]], "symbols": "O O S As As O O O O O O O O As As S O O O O S As As O O O O O O O O As As S O O O O S As As O O O O O O O O As As S O O O O S As As O O O O O O O O As As S O O Ag Ag Ag Ag Sr Ag Ag Ag Ag Ag Sr Ag Ag Ag Ag Ag Sr Ag Ag Ag Ag Ag Sr Ag Ag Ag Ag Ag Sr Ag Ag Ag Ag Ag Sr Ag", "substrate_atoms": 72, "positions_from_the_learned_potential_A": [[2.85, 4.64, 7.05], [1.69, 6.8, 7.04], [2.29, 5.74, 7.8], [3.34, 2.29, 7.83], [1.27, 9.22, 7.83], [0.4, 2.79, 8.1], [4.21, 8.74, 8.1], [3.41, 6.27, 8.71], [1.24, 5.24, 8.8], [1.09, 10.94, 8.69], [3.56, 0.54, 8.66], [2.7, 2.99, 9.35], [1.91, 8.48, 9.32], [1.04, 3.54, 9.61], [3.58, 7.93, 9.59], [0.0, 0.01, 9.61], [0.57, 1.08, 10.41], [4.02, 10.43, 10.4], [2.89, 4.67, 11.71], [1.73, 6.8, 11.71], [2.31, 5.74, 12.49], [3.38, 2.21, 12.56], [1.23, 9.27, 12.56], [0.43, 2.75, 12.84], [4.18, 8.73, 12.84], [3.38, 6.26, 13.43], [1.23, 5.21, 13.43], [1.08, 10.95, 13.46], [3.54, 0.53, 13.46], [2.74, 2.99, 14.05], [1.87, 8.48, 14.05], [1.08, 3.53, 14.33], [3.54, 7.95, 14.33], [0.0, 0.0, 14.39], [0.58, 1.07, 15.17], [4.04, 10.41, 15.17], [2.88, 4.67, 16.38], [1.73, 6.81, 16.38], [2.31, 5.74, 17.16], [3.38, 2.21, 17.22], [1.23, 9.27, 17.22], [0.43, 2.75, 17.5], [4.18, 8.73, 17.5], [3.38, 6.26, 18.09], [1.23, 5.21, 18.09], [1.08, 10.95, 18.12], [3.54, 0.53, 18.12], [2.74, 2.99, 18.71], [1.87, 8.48, 18.71], [1.08, 3.53, 18.99], [3.54, 7.95, 18.99], [0.0, 0.0, 19.06], [0.58, 1.08, 19.84], [4.04, 10.41, 19.85], [2.63, 4.39, 21.25], [2.27, 6.72, 21.68], [2.95, 5.46, 22.17], [3.46, 2.11, 21.96], [2.42, 8.48, 22.52], [0.36, 2.96, 22.29], [0.75, 8.45, 22.98], [4.33, 5.7, 22.46], [2.22, 5.1, 23.53], [1.53, 11.07, 23.68], [4.16, 0.44, 22.56], [2.61, 2.44, 23.6], [3.03, 7.82, 24.1], [1.18, 3.49, 23.79], [0.21, 7.67, 24.54], [0.18, 0.05, 23.88], [0.22, 1.26, 24.79], [3.89, 10.57, 24.52], [2.61, 0.75, 39.04], [0.31, 10.84, 38.33], [0.31, 7.88, 38.33], [2.62, 9.36, 37.73], [2.62, 0.75, 35.96], [0.31, 9.35, 35.98], [2.62, 9.35, 34.37], [0.31, 7.92, 33.55], [0.31, 10.79, 33.55], [2.62, 6.48, 32.74], [2.62, 9.35, 31.11], [0.31, 0.75, 31.11], [2.63, 0.78, 29.38], [0.32, 10.84, 28.68], [0.31, 7.96, 28.81], [2.63, 9.4, 27.99], [2.54, 0.79, 25.85], [0.35, 9.27, 26.44], [2.61, 6.49, 39.04], [0.31, 5.1, 38.33], [0.31, 2.14, 38.33], [2.62, 3.62, 37.73], [2.62, 6.49, 35.96], [0.31, 3.62, 35.98], [2.62, 3.62, 34.37], [0.31, 2.18, 33.55], [0.31, 5.05, 33.55], [2.62, 0.75, 32.74], [2.62, 3.62, 31.11], [0.31, 6.48, 31.11], [2.62, 6.49, 29.44], [0.31, 5.09, 28.67], [0.32, 2.21, 28.68], [2.63, 3.58, 27.89], [2.46, 6.28, 26.02], [0.29, 3.73, 26.3]], "relaxed_positions_A": [[2.85, 4.64, 7.05], [1.69, 6.8, 7.04], [2.29, 5.74, 7.8], [3.34, 2.29, 7.83], [1.27, 9.22, 7.83], [0.4, 2.79, 8.1], [4.21, 8.74, 8.1], [3.41, 6.27, 8.71], [1.24, 5.24, 8.8], [1.09, 10.94, 8.69], [3.56, 0.54, 8.66], [2.7, 2.99, 9.35], [1.91, 8.48, 9.32], [1.04, 3.54, 9.61], [3.58, 7.93, 9.59], [0.0, 0.01, 9.61], [0.57, 1.08, 10.41], [4.02, 10.43, 10.4], [2.89, 4.67, 11.71], [1.73, 6.8, 11.71], [2.31, 5.74, 12.49], [3.38, 2.21, 12.56], [1.23, 9.27, 12.56], [0.43, 2.75, 12.84], [4.18, 8.73, 12.84], [3.38, 6.26, 13.43], [1.23, 5.21, 13.43], [1.08, 10.95, 13.46], [3.54, 0.53, 13.46], [2.74, 2.99, 14.05], [1.87, 8.48, 14.05], [1.08, 3.53, 14.33], [3.54, 7.95, 14.33], [0.0, 0.0, 14.39], [0.58, 1.07, 15.17], [4.04, 10.41, 15.17], [2.88, 4.67, 16.38], [1.73, 6.81, 16.38], [2.31, 5.74, 17.16], [3.38, 2.21, 17.22], [1.23, 9.27, 17.22], [0.43, 2.75, 17.5], [4.18, 8.73, 17.5], [3.38, 6.26, 18.09], [1.23, 5.21, 18.09], [1.08, 10.95, 18.12], [3.54, 0.53, 18.12], [2.74, 2.99, 18.71], [1.87, 8.48, 18.71], [1.08, 3.53, 18.99], [3.54, 7.95, 18.99], [0.0, 0.0, 19.06], [0.58, 1.08, 19.83], [4.03, 10.41, 19.83], [2.65, 4.43, 21.12], [2.31, 6.77, 21.58], [2.95, 5.49, 22.07], [3.44, 2.1, 21.94], [2.43, 8.51, 22.56], [0.35, 2.95, 22.22], [0.74, 8.42, 22.96], [4.34, 5.7, 22.36], [2.23, 5.13, 23.4], [1.5, 11.09, 23.65], [4.11, 0.44, 22.56], [2.6, 2.49, 23.55], [3.03, 7.8, 24.09], [1.15, 3.54, 23.73], [0.22, 7.63, 24.54], [0.15, 0.07, 23.88], [0.2, 1.29, 24.77], [3.89, 10.59, 24.53], [2.61, 0.75, 39.07], [0.3, 10.84, 38.37], [0.3, 7.88, 38.37], [2.61, 9.36, 37.76], [2.61, 0.75, 35.99], [0.31, 9.36, 36.01], [2.61, 9.35, 34.4], [0.31, 7.92, 33.59], [0.31, 10.79, 33.59], [2.61, 6.49, 32.77], [2.61, 9.35, 31.14], [0.31, 0.75, 31.14], [2.63, 0.77, 29.41], [0.33, 10.86, 28.68], [0.3, 7.96, 28.83], [2.63, 9.42, 28.0], [2.52, 0.8, 25.91], [0.34, 9.23, 26.45], [2.61, 6.49, 39.07], [0.3, 5.1, 38.37], [0.3, 2.14, 38.37], [2.61, 3.62, 37.76], [2.61, 6.49, 35.99], [0.31, 3.62, 36.01], [2.61, 3.62, 34.4], [0.31, 2.18, 33.59], [0.31, 5.05, 33.59], [2.61, 0.75, 32.77], [2.61, 3.62, 31.14], [0.31, 6.49, 31.14], [2.61, 6.51, 29.5], [0.29, 5.08, 28.73], [0.32, 2.22, 28.7], [2.62, 3.56, 27.87], [2.43, 6.36, 26.19], [0.31, 3.81, 26.33]], "largest_force_eV_per_A": 0.057}, "notes_on_the_results": {"warnings": ["The joined cell has rearranged, moving an atom of As in As₂SO₆ by 1.6 Å, and another search could end elsewhere."]}, "run_times": ["structure search with the learned potential PET-MAD and D3 (108 atoms): 587 s on 16 vCPUs (AMD EPYC).", "r²SCAN+rVV10 potentials and edges of a bulk crystal in our DFT code (18 atoms): 10 s on 16 vCPUs (Intel Xeon).", "HSE06 band edges of a bulk crystal in our DFT code (18 atoms): 16 s on 16 vCPUs (AMD EPYC).", "r²SCAN+rVV10 relaxation of a slab in our DFT code, 5 runs (36 to 108 atoms): 21 to 418 s each on 16 vCPUs (AMD EPYC, Intel Xeon).", "r²SCAN+rVV10 single point of a slab in our DFT code, 5 runs (36 to 108 atoms): 76 to 513 s each on 16 vCPUs (Intel Xeon)."]}